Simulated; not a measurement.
{"formula": "Ba7Ti2Ta4O21", "space_group": "R-3m", "property": "orbital make-up of the electronic states", "method": {"name": "r²SCAN, with Löwdin's projections of the states", "program": "our DFT code", "known_error": "In our tests on 61 crystals, our DFT code and VASP agreed within 0.05 eV on a centre and 1 point on a share nine times in ten, but another choice of orbitals often changes a share by 10 to 60% of itself, and typically moves a centre by 0.1 eV, or by 0.3 for an early metal's d and 0.7 for a metal's p."}, "notes": ["Our DFT code projects the states on free atoms' orbitals, made orthogonal by Löwdin's method, and our own script averages over energy, so counts and shares are approximate.", "A shell's centre is the mean energy of the middle 80% of its filled states, over all its element's atoms, and its marks are the means around their 10% and 90% points. Its count includes its share of the bonds, so a formally empty shell has one too.", "What a shell has below the lowest energy that is counted, as in the 2s bands of N, O and F, is left out, so its count can be short.", "Energies are from the valence-band top, and states are counted down to −12 eV, or −17 for Ba 5p. A shell may have gaps between its marks, so its centre is a mean and needn't be a level. Weight in a distant band can pull a mark far out, and the centre too.", "The shares of the highest filled and the lowest empty state are means over any states that are degenerate with them. Those within 0.3 eV can differ, since a flatter band nearby can outweigh that state.", "The rest of the states lies in shells that aren't named, such as most elements' outer s, or in no orbital, as between the atoms. Most metals' empty p shells aren't projected on, so their neighbours' counts and shares take in part of that weight.", "The empty d shell of Ba is projected on for the shares, and not for the counts.", "The d shell of Ba is wide enough to take in part of the neighbours' states, so its weight in the filled states can be too high.", "These states are calculated without spin–orbit coupling, which would split Ba 5p and Ta 5d.", "The remaining notes are on the crystal's structure and ground state.", "In a wide-gap oxide of Ti, V, Nb, Ta, Mo or W, the gap in r²SCAN is typically 0 to 15% below the measured edge of absorption, by our tests."], "structure": {"cell": {"a": 5.767, "c": 49.67}, "sites": [["Ba", "3a", 0, 0, 0], ["Ba", "6c", 0, 0, 0.1503], ["Ba", "6c", 0, 0, 0.2357], ["Ba", "6c", 0, 0, 0.3818], ["Ti", "6c", 0, 0, 0.0747], ["Ta", "6c", 0, 0, 0.3081], ["Ta", "6c", 0, 0, 0.4553], ["O", "9e", 0.5, 0, 0], ["O", "18h", 0.1634, 0.8366, 0.0924], ["O", "18h", 0.1637, 0.8363, 0.4726], ["O", "18h", 0.1643, 0.8357, 0.7127]], "relaxed_in": "r²SCAN", "starting_structure": "a guess, made by putting other elements into another crystal's structure, and relaxing or resizing it with learned potentials"}, "values": {"filled_shells": {"Ba 5p": {"electrons_per_atom": 5.9, "centre_eV": -10.2, "lower_mark_eV": -10.6, "upper_mark_eV": -8.6}, "Ti 3d": {"electrons_per_atom": 2.0, "centre_eV": -2.85, "lower_mark_eV": -4.1, "upper_mark_eV": -1.4}, "Ta 5d": {"electrons_per_atom": 2.5, "centre_eV": -3.2, "lower_mark_eV": -5.0, "upper_mark_eV": -1.8}, "O 2p": {"electrons_per_atom": 5.1, "centre_eV": -1.95, "lower_mark_eV": -4.0, "upper_mark_eV": -0.5}}, "shares_within_0.3_eV_of_the_valence_band_top_percent": {"O 2p": 95, "Ba 5d": 2, "the rest": 2}, "shares_within_0.3_eV_of_the_conduction_band_bottom_percent": {"Ti 3d": 50, "Ta 5d": 29, "O 2p": 15, "Ba 5d": 4, "the rest": 2}, "shares_of_the_highest_filled_state_percent": {"O 2p": 99, "the rest": 1}, "shares_of_the_lowest_empty_state_percent": {"Ta 5d": 39, "Ti 3d": 39, "O 2p": 12, "Ba 5d": 5, "the rest": 4}}, "ground_state": {"method": "r²SCAN", "program": "our DFT code", "energy_above_hull_meV_per_atom": 2, "magnetic_order": "none"}, "notes_on_the_results": {"notes": ["The highest energy at which Ba 5p holds most of the states is −9.75 eV, and the next band begins 4.70 eV above that."]}, "run_times": {"this_property": ["Our DFT code, r²SCAN single point with density of states, 2 runs (34 atoms, 5×5×5 k-mesh, 11×11×11 k-mesh for the density of states): 1.8 to 2.0 min each on 16 vCPUs (AMD EPYC).", "Of these, the runs added for the analysis of the shells (methods run: r²SCAN) used 29 vCPU-minutes.", "Of these, the runs added for the analysis of the band edges (methods run: r²SCAN) used 33 vCPU-minutes.", "A calculation may also rest on runs that weren't added for it."]}}